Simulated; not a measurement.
{"series": "Thermal ALD from CoH(PF3)4 and SiH3N(CH3)2", "what_changes": "the film or its face", "about": "These values are gathered from the members' own records, and the series may have further members that aren't given here. A pair of members is compared in the methods that have both. The methods disagree on it if two put it in opposite orders, each by more than any stated margin, and it's otherwise too close to tell if one is within that margin. Signs are counted likewise. A percentage is null where the mean size is within the margin. Agreement between methods doesn't show that they're right.", "quantities": [{"quantity": "the lowest temperature at which the precursor by itself goes on depositing its metal, or a carbide, nitride, oxide or phosphide of it, in K", "methods_and_checks": ["Our own mean-field simulations of thermal ALD on one face of the film, every 25 °C from 50 to 650 °C, with rate constants from plane-wave DFT: rev-vdW-DF2's structures and vibrations, and each functional's single points. Doses are 10 Pa of the precursor for 2 s and 100 Pa of each co-reactant for 10 s. optB88-vdW is close kin to rev-vdW-DF2, and RPBE has no dispersion, which can give a molecule a false barrier to landing. The model has only the film's own surface and buries free carbon only where a quantity says so, so it can miss the decomposition that ends a real window. It assumes that by-products never return, so that an uphill cycle can run, that a dose of Si or B limits itself, and that just one layer of a compound film can react in a cycle, and mixes freely. It also assumes that H and a co-reactant's own species don't crowd the precursor's, though in DFT's layers they do. Many windows rest on that, so a note gives rev-vdW-DF2's value with shared crowding where it differs. Each cycle has its own list of steps, whose choice can change a carbon-bearing precursor's growth hundreds of times, and decide whether there is any. A full layer can jam, since a step's products need their whole size in it, which can give a false lack of growth. Growth can be very sensitive to those sizes: making one residue 7% smaller cut one cycle's a hundredfold, and giving fragments that differ only in H their own sizes, in place of one, moved some onsets by over 200 K, in several functionals alike. Growth counts as the film's where it's near its composition, the precursor doesn't go on depositing with its residues, and no one foreign solid stays favoured, with over one atom a nm² of its foreign elements on the face, through all the doses (in unlimited growth, the precursor's) of the last cycle, or of most of the last ones where they swing. One usually is after some dose, so a real film may be impure. Growth doesn't count as self-limited where a longer dose of the precursor, or of a co-reactant with Al or Zn, was found to raise the deposit steeply, to several layers. All four functionals put every checked deposition from a halide, a carbonyl or RuO4 too far uphill, by about half of its enthalpy's mean size, so a lack of growth, or etching, may be false even where they agree. This model missed our pass mark against published processes (70% of each outcome right, and temperatures within 50 K, better than guessing their median and 75% in order). So did an earlier version, whose cases guided its changes. It ran at its own doses, on flat faces, and is fitted to no case, but wasn't built blind to any. Growth counted, self-limited or not, at any temperature that the paper tried, unless one foreign solid stayed favoured. The figures are rev-vdW-DF2's. Its new cases are too few for a pass. Of 6 processes that grew the metal, it grew it in 3, but all of those are just old cases with one more dose. In 6 that grew an oxide or a nitride, it grew no metal, but nothing else either. For 7 precursors, its temperatures of decomposition were a mean 219 K from the published ones (42% of the absolute temperature; +162 K with its sign), or 120 K (23%; +40 K) if their carbon can become graphite, against 85 K for guessing their median. Many of the published ones are only upper bounds, and one is disputed. On the old cases, which are no test of the changes, it grew the metal in 19 of the 24 that did (RPBE in 4, and rev-vdW-DF2 in 2 if every adsorbate crowds every other), and wrongly in 3 of the 11 that didn't. It was off by 78 K (16%; +58 K) in 18 lowest reported temperatures of growth, against 47 K for guessing, and by 267 K (50%; +255 K) in 8 of decomposition, or 126 K (24%; +37 K) with graphite, against 86 K. Temperatures outside 50 to 650 °C count as those ends, and without graphite 9 of the 15 precursors didn't decompose below 650 °C. Most of the processes that grew the metal burn the ligands of Ru, Rh or Ir, and none confirms the model's growth from a chloride, or of a silicide or an aluminide. The model also missed our pass mark on published processes for Co, Cu, Ni, Pt, W and four nitrides, with no silicide or aluminide among them. They were listed beforehand, but the model was then changed after runs on closely related cycles, and a few weren't calculated. In rev-vdW-DF2 it grew the metal in 13 of 15 that did (7 if every adsorbate crowds every other, and 4 in RPBE), though two of those were only a Cu precursor's own decomposition. The count stayed at 13 until more of nitrogen's steps were added, which made it 14, but that came after these results had been seen, so the gain is no test. It grew the metal in just 2 of 12 more that had been set aside as poorer tests. It grew a conducting nitride in 2 of 10 that did, and only from 450 °C. Of 28 that gave an oxide, another nitride or nothing, it wrongly grew the conductor in 11 (4 with that crowding), and nothing in 14. With O₂ or O₃ as the only co-reactant, all 12 processes of Co, Cu, Ni and W really gave oxides, but it gave the metal in 7. It was off by a mean 122 K (23% of the absolute temperature; +89 K with its sign) in 11 lowest reported temperatures of growth, most of all on the nitrides, against 79 K for guessing their median. In 11 temperatures of decomposition, many only bounds and none on Cu or Ni, it was off by 264 K (51%; +264 K), or 135 K (26%; +84 K) with graphite, against 66 K. Those figures count as 650 °C the 2 that didn't grow below that, and the 7 that didn't decompose (1 with graphite)."], "members": [{"member": "CoSi(100)", "note": "None up to 923 K in RPBE. With shared crowding, 873 K. Any metal from the precursor by itself grows at this compound face's rates, though it would soon cover the face, so such growth may be false.", "rev-vdW-DF2": 823.0, "r²SCAN+rVV10": 798.0, "optB88-vdW": 748.0}, {"member": "CoSi₂(110)", "note": "None up to 923 K in rev-vdW-DF2, r²SCAN+rVV10 and RPBE. Any metal from the precursor by itself grows at this compound face's rates, though it would soon cover the face, so such growth may be false. ", "optB88-vdW": 923.0}, {"member": "CoSi₂(111)", "note": "None up to 923 K in r²SCAN+rVV10 and RPBE. With shared crowding, none. Any metal from the precursor by itself grows at this compound face's rates, though it would soon cover the face, so such growth may be false.", "rev-vdW-DF2": 873.0, "optB88-vdW": 598.0}], "agreement": {"margin": 25.0, "all methods": {"on_each_member's_sign": {"agree": 2, "disagree": 0}, "on_each_pair's_order": {"agree": 0, "disagree": 1}}, "rev-vdW-DF2 against optB88-vdW": {"on_each_member's_sign": {"agree": 2, "disagree": 0}, "on_each_pair's_order": {"agree": 0, "disagree": 1}, "mean_difference": 175.0, "mean_absolute_difference_as_percent_of_the_mean_size": 26.0, "mean_absolute_difference_in_changes_between_members_as_percent_of_their_mean_size": 133.3}}}, {"quantity": "the width of the film's window of self-limited growth up to 400 °C, in K (25 for each temperature in it)", "methods_and_checks": ["Our own mean-field simulations of thermal ALD on one face of the film, every 25 °C from 50 to 650 °C, with rate constants from plane-wave DFT: rev-vdW-DF2's structures and vibrations, and each functional's single points. Doses are 10 Pa of the precursor for 2 s and 100 Pa of each co-reactant for 10 s. optB88-vdW is close kin to rev-vdW-DF2, and RPBE has no dispersion, which can give a molecule a false barrier to landing. The model has only the film's own surface and buries free carbon only where a quantity says so, so it can miss the decomposition that ends a real window. It assumes that by-products never return, so that an uphill cycle can run, that a dose of Si or B limits itself, and that just one layer of a compound film can react in a cycle, and mixes freely. It also assumes that H and a co-reactant's own species don't crowd the precursor's, though in DFT's layers they do. Many windows rest on that, so a note gives rev-vdW-DF2's value with shared crowding where it differs. Each cycle has its own list of steps, whose choice can change a carbon-bearing precursor's growth hundreds of times, and decide whether there is any. A full layer can jam, since a step's products need their whole size in it, which can give a false lack of growth. Growth can be very sensitive to those sizes: making one residue 7% smaller cut one cycle's a hundredfold, and giving fragments that differ only in H their own sizes, in place of one, moved some onsets by over 200 K, in several functionals alike. Growth counts as the film's where it's near its composition, the precursor doesn't go on depositing with its residues, and no one foreign solid stays favoured, with over one atom a nm² of its foreign elements on the face, through all the doses (in unlimited growth, the precursor's) of the last cycle, or of most of the last ones where they swing. One usually is after some dose, so a real film may be impure. Growth doesn't count as self-limited where a longer dose of the precursor, or of a co-reactant with Al or Zn, was found to raise the deposit steeply, to several layers. All four functionals put every checked deposition from a halide, a carbonyl or RuO4 too far uphill, by about half of its enthalpy's mean size, so a lack of growth, or etching, may be false even where they agree. This model missed our pass mark against published processes (70% of each outcome right, and temperatures within 50 K, better than guessing their median and 75% in order). So did an earlier version, whose cases guided its changes. It ran at its own doses, on flat faces, and is fitted to no case, but wasn't built blind to any. Growth counted, self-limited or not, at any temperature that the paper tried, unless one foreign solid stayed favoured. The figures are rev-vdW-DF2's. Its new cases are too few for a pass. Of 6 processes that grew the metal, it grew it in 3, but all of those are just old cases with one more dose. In 6 that grew an oxide or a nitride, it grew no metal, but nothing else either. For 7 precursors, its temperatures of decomposition were a mean 219 K from the published ones (42% of the absolute temperature; +162 K with its sign), or 120 K (23%; +40 K) if their carbon can become graphite, against 85 K for guessing their median. Many of the published ones are only upper bounds, and one is disputed. On the old cases, which are no test of the changes, it grew the metal in 19 of the 24 that did (RPBE in 4, and rev-vdW-DF2 in 2 if every adsorbate crowds every other), and wrongly in 3 of the 11 that didn't. It was off by 78 K (16%; +58 K) in 18 lowest reported temperatures of growth, against 47 K for guessing, and by 267 K (50%; +255 K) in 8 of decomposition, or 126 K (24%; +37 K) with graphite, against 86 K. Temperatures outside 50 to 650 °C count as those ends, and without graphite 9 of the 15 precursors didn't decompose below 650 °C. Most of the processes that grew the metal burn the ligands of Ru, Rh or Ir, and none confirms the model's growth from a chloride, or of a silicide or an aluminide. The model also missed our pass mark on published processes for Co, Cu, Ni, Pt, W and four nitrides, with no silicide or aluminide among them. They were listed beforehand, but the model was then changed after runs on closely related cycles, and a few weren't calculated. In rev-vdW-DF2 it grew the metal in 13 of 15 that did (7 if every adsorbate crowds every other, and 4 in RPBE), though two of those were only a Cu precursor's own decomposition. The count stayed at 13 until more of nitrogen's steps were added, which made it 14, but that came after these results had been seen, so the gain is no test. It grew the metal in just 2 of 12 more that had been set aside as poorer tests. It grew a conducting nitride in 2 of 10 that did, and only from 450 °C. Of 28 that gave an oxide, another nitride or nothing, it wrongly grew the conductor in 11 (4 with that crowding), and nothing in 14. With O₂ or O₃ as the only co-reactant, all 12 processes of Co, Cu, Ni and W really gave oxides, but it gave the metal in 7. It was off by a mean 122 K (23% of the absolute temperature; +89 K with its sign) in 11 lowest reported temperatures of growth, most of all on the nitrides, against 79 K for guessing their median. In 11 temperatures of decomposition, many only bounds and none on Cu or Ni, it was off by 264 K (51%; +264 K), or 135 K (26%; +84 K) with graphite, against 66 K. Those figures count as 650 °C the 2 that didn't grow below that, and the 7 that didn't decompose (1 with graphite)."], "members": [{"member": "CoSi(100)", "note": "Any metal from the precursor by itself grows at this compound face's rates, though it would soon cover the face, so such growth may be false.", "rev-vdW-DF2": 0.0, "r²SCAN+rVV10": 0.0, "optB88-vdW": 0.0, "RPBE": 0.0}, {"member": "CoSi₂(110)", "note": "Any metal from the precursor by itself grows at this compound face's rates, though it would soon cover the face, so such growth may be false. ", "rev-vdW-DF2": 0.0, "r²SCAN+rVV10": 0.0, "optB88-vdW": 0.0, "RPBE": 0.0}, {"member": "CoSi₂(111)", "note": "Any metal from the precursor by itself grows at this compound face's rates, though it would soon cover the face, so such growth may be false. Growth counts as self-limited at 425 to 600 °C in optB88-vdW, though it's unlimited at a lower temperature. Only thresholds tell the two apart, so it may still rise in step with the dose.", "rev-vdW-DF2": 0.0, "r²SCAN+rVV10": 0.0, "optB88-vdW": 0.0, "RPBE": 0.0}], "agreement": {"margin": 25.0, "all methods but RPBE": {"on_each_member's_sign": {"agree": 0, "disagree": 0, "too_close_to_tell": 3}, "on_each_pair's_order": {"agree": 0, "disagree": 0, "too_close_to_tell": 3}}, "all methods": {"on_each_member's_sign": {"agree": 0, "disagree": 0, "too_close_to_tell": 3}, "on_each_pair's_order": {"agree": 0, "disagree": 0, "too_close_to_tell": 3}}, "r²SCAN+rVV10 against rev-vdW-DF2": {"on_each_member's_sign": {"agree": 0, "disagree": 0, "too_close_to_tell": 3}, "on_each_pair's_order": {"agree": 0, "disagree": 0, "too_close_to_tell": 3}, "mean_difference": 0.0, "mean_absolute_difference_as_percent_of_the_mean_size": null, "mean_absolute_difference_in_changes_between_members_as_percent_of_their_mean_size": null}, "optB88-vdW against rev-vdW-DF2": {"on_each_member's_sign": {"agree": 0, "disagree": 0, "too_close_to_tell": 3}, "on_each_pair's_order": {"agree": 0, "disagree": 0, "too_close_to_tell": 3}, "mean_difference": 0.0, "mean_absolute_difference_as_percent_of_the_mean_size": null, "mean_absolute_difference_in_changes_between_members_as_percent_of_their_mean_size": null}, "RPBE against rev-vdW-DF2": {"on_each_member's_sign": {"agree": 0, "disagree": 0, "too_close_to_tell": 3}, "on_each_pair's_order": {"agree": 0, "disagree": 0, "too_close_to_tell": 3}, "mean_difference": 0.0, "mean_absolute_difference_as_percent_of_the_mean_size": null, "mean_absolute_difference_in_changes_between_members_as_percent_of_their_mean_size": null}}}]}